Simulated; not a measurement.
{"film": "amorphous In–Ga–Zn oxide (In:Ga:Zn = 1:4:1)", "defect": "one H in an oxygen vacancy", "series": "Single H atoms in oxygen vacancies in amorphous In–Ga–Zn oxide (In:Ga:Zn = 1:4:1), from site to site", "method": "Plane-wave PAW DFT in our DFT code, at the one k-point (¼, ¼, ¼) and at the film's own fixed lattice. r²SCAN found the structures, with the middle of a smooth cutoff at 330 eV in the searches and then at 540 eV. HSE06, DD-PBE0 and HISS are single points at those structures, at 510 eV. DD-PBE0 has 1/ε∞ = 0.294 of exact exchange, by the film's calculated ε∞, and HISS is a double range-separated hybrid. An even number of electrons was relaxed without spin, and then tested for a lower magnetic state in r²SCAN, but in the hybrids only at saddles with a narrow gap. \"HSE06, relaxed\" is no single point, but has each structure converged again in HSE06. At each charge DFT relaxed starting structures about the site, and for a full shell that stayed there a learned potential proposed more. The lowest form at the site was taken, which needn't be the lowest in the cell. Where hops were searched, it then settled, step by step, into any lower minimum that it reaches with its electrons kept, either over less than 0.2 eV or, if that minimum is no hop away, by a way no higher than its lowest hop. Values are for the settled form unless they say otherwise. Only forms with the H on metal were searched, and a hydroxyl beside trapped electrons may lie lower. Further electrons count as the defect's if a metal within 4.2 Å of the H has a good share of them, so their trap may be a new bond beside it. Some starts at −1 moved metals or an O by 1 to 3 Å to make room for one, and how fast such a form arises is unknown. The learned potential followed up only the first round of those starts, and only where that gave a new or lower form. A hop moves an O or H by over 1.5 Å to another site, or changes what an H is bonded to. It keeps any trapped electrons at every minimum and saddle on its way, and in r²SCAN has a barrier back of at least 0.15 eV. Its barrier is r²SCAN's highest saddle over the start, with no zero-point energy or correction for images. Where it has several, those within 0.1 eV of that one were tested too, and some lower ones, as where its prefactor is large. Its rate adds the waiting time over any of them that lengthens the wait by a quarter or more in some method. An untested one may still be the slowest. A rate is along that one way, and counts no time in any minimum but the start. A hop's end may fall further. A single hop may be undone, so these aren't the activation energies of diffusion. Climbing-image nudged elastic bands (NEBs) ran towards the likeliest neighbouring minima. A saddle was sought at each hump, and any that converged was relaxed down both sides, until saddles, or NEBs with no hump, joined the two ends, or a few rounds had run. The lowest hops found are given, with each sort of end in turn. Rates are from harmonic transition-state theory with quantum modes and no thermal expansion, times Skodje and Truhlar's tunnelling factor for a parabolic barrier. A prefactor is one saddle's rate divided by exp(−barrier/kT), so it includes the zero-point energy, which the barrier leaves out. Every method's rate has r²SCAN's prefactor, in which any other mode within 15 cm⁻¹ of zero counts as 15. The modes are the whole cell's, at the lower cutoff. Structures and charges are r²SCAN's. In, Ga and Zn count as bonded to O within 2.65, 2.35 and 2.5 Å, and to H within 2.45, 2.2 and 2.25. A bond to O is broken or made if it passes that by 0.15 Å on both sides. Coordinates are in Å from the O, the vacant site, the H or the middle of two H.", "film's_making": "The film is modelled by 8 cubic, periodic and stoichiometric cells of 174 atoms, with no surface and no hydrogen of their own. A learned potential cooled each from a melt, at 10 K/ps from 1,900 to 700 K, at no pressure. r²SCAN relaxed the cells to zero pressure, though a cube keeps a shear stress of about 1 GPa, and aged them: it put a vacancy (neutral, and +2) or a proton at each O, or a hydride beside each metal atom, relaxed, undid that and relaxed again, and kept any form that was over 0.04 eV lower with no O–O or metal–metal bond. A wider search can still find lower ones. A sputtered or ALD film isn't made so, and its structure may differ.", "known_errors": "At 34 sites r²SCAN's search was repeated with twice the effort and another seed. Of their 50 lowest barriers, 37 stayed within 0.05 eV. The rest moved by a median of 24%, and three several-fold, mostly as the defect began in another form. At the full cutoff and with opposite finite differences, 12 hops' r²SCAN prefactors moved by 0.08 of a decade (root mean square; 20%), but the harmonic approximation itself wasn't tested. Converged again in cells eight times as large, in r²SCAN at the lower cutoff, 61 barriers moved by 0.10 eV (root mean square; 12% of their mean), and most where the defect rearranges the film widely. Nine more had saddles whose filled level lay over r²SCAN's conduction edge or within 0.3 eV of it, and at least four of those ionised. Even with their electrons kept at the defect, the nine fell by 25% on average (17% in HSE06 at those structures), and two by over 75%. At the same structures, 31 r²SCAN barriers differed in VASP by 0.05 eV (root mean square; 6%). Against the RPA at the same structures, 36 barriers of defects with H were on average 12% lower in r²SCAN, and 7 to 8% in HSE06 and DD-PBE0, while HISS's scattered by 12%. For 24 of bare vacancies, the root mean square difference was 5% in HSE06 and DD-PBE0, 10% in r²SCAN and 14% in HISS.", "lab_check": "We found no measured barrier or rate that is known to be this defect's, so these values are unchecked. Models of films' anneals and transistors' drift that were built on like calculations have missed their tests against measurements.", "cell": {"atoms": "In12 Ga48 Zn12 O102", "side_Å": 12.8, "film's_density_g/cm³": 5.53}, "site": "cell 8, site 91 (InGaZn), an O that was chosen at random, apart from its cell's others", "charges": [{"charge": "+1", "start": {"vacant_O_site_in_the_perfect_film": {"its_metals_(and_how_many_O_each_has)": "Ga at 1.82 Å (4 O), Zn at 1.96 Å (5 O), In at 2.08 Å (6 O)", "Bader_charge_e": -1.28, "electron's_potential_energy_over_the_mean_at_O_eV": 0.36}, "hydrogen_is": "H on metal", "hydrogen": [{"nearest_O_Å": 2.606, "its_metals": "Ga at 1.75 Å (4 O), In at 1.95 Å (4 O)", "Bader_charge_e": -0.47}]}, "search": "49 relaxations at neighbouring places, 27 NEBs and 32 saddles", "hops": [{"hop": "from H on metal to a hydroxyl", "saddles_on_the_way": 1, "H_moves_Å": [2.19], "film's_change": {"furthest_move": "In by 0.51 Å", "move_over_0.5_Å": "1 In", "bonds_broken": "1 In–O, 2 Ga–O and 1 Zn–O"}, "saddle": {"its_unstable_mode_moves_most": "H", "hydrogen": [{"nearest_O_Å": 1.461, "its_metals": "In at 1.98 Å (4 O), Ga at 2.14 Å (4 O)", "Bader_charge_e": -0.06}], "atoms_within_3.5_Å_of_the_moving_H_xyz": "H 0.00 0.00 0.00; O 1.00 0.49 -0.94; In 0.32 0.07 1.95; Ga -2.10 0.34 -0.15; O -1.52 -0.75 -1.69; O 0.52 2.06 1.12; Zn -1.08 -2.41 -0.71; Ga -0.54 0.65 -2.60; O -1.42 1.87 -1.50; Ga 2.19 -0.78 -1.65; Ga 1.75 2.26 -0.42; O 1.91 -1.24 2.18; O -2.50 1.93 0.79; O 0.46 -3.24 0.38; O 1.15 -2.23 -2.19; Ga -1.25 3.24 -0.18; Ga 2.21 -2.54 0.92", "imaginary_wavenumber_cm⁻¹": 1295}, "end": {"hydrogen_is": "a hydroxyl", "hydrogen": [{"nearest_O_Å": 0.969, "next_O_Å": 2.31, "between_those_O_Å": 2.59, "nearest_O's_metals": "Ga at 1.89 Å (4 O), Ga at 2.02 Å (5 O)", "Bader_charge_e": 0.54}], "trapped_electrons": {"in_a_bond_whose_level_is_mixed_with_r²SCAN's_highest_valence_state,_or_lies_under_it": "In with 3 O (and gains 0.68 e), Ga with 3 O (and gains 0.55 e)", "closest_of_those_metals": "In–Ga at 2.76 Å, against 3.41 in the perfect film"}}, "end_over_the_start_eV": {"r²SCAN": 0.33, "HSE06": 0.2, "DD-PBE0": 0.19, "HISS": 0.18, "HSE06, relaxed": 0.19}, "barrier_eV": {"r²SCAN": 1.48, "HSE06": 1.52, "DD-PBE0": 1.58, "HISS": 1.74, "HSE06, relaxed": 1.52}, "barrier's_range_across_methods": {"eV": 0.26, "percent_of_their_mean": 17}, "zero-point_change_eV": -0.07, "rates": {"100 °C": {"prefactor_THz": 1000.0, "log10_of_the_rate_per_second": {"r²SCAN": -5.0, "HSE06": -5.5, "DD-PBE0": -6.3, "HISS": -8.6, "HSE06, relaxed": -5.5}, "range_in_decades": 3.5, "H's_rate_over_D's": 3.7}, "250 °C": {"prefactor_THz": 340.0, "log10_of_the_rate_per_second": {"r²SCAN": 0.2, "HSE06": -0.1, "DD-PBE0": -0.7, "HISS": -2.3, "HSE06, relaxed": -0.1}, "range_in_decades": 2.5, "H's_rate_over_D's": 2.1}, "400 °C": {"prefactor_THz": 230.0, "log10_of_the_rate_per_second": {"r²SCAN": 3.3, "HSE06": 3.0, "DD-PBE0": 2.6, "HISS": 1.3, "HSE06, relaxed": 3.0}, "range_in_decades": 2.0, "H's_rate_over_D's": 1.7}}}, {"hop": "from H on metal to a hydroxyl", "saddles_on_the_way": 1, "H_moves_Å": [3.17], "film's_change": {"furthest_move": "Ga by 0.60 Å", "move_over_0.5_Å": "1 Ga, 1 In and 1 O", "bonds_broken": "1 In–O, 2 Ga–O and 1 Zn–O", "bonds_made": "1 Ga–O"}, "saddle": {"its_unstable_mode_moves_most": "H", "hydrogen": [{"nearest_O_Å": 1.429, "next_O_Å": 2.54, "between_those_O_Å": 3.07, "nearest_O's_metals": "Ga at 1.91 Å (5 O), Ga at 1.93 Å (4 O)", "its_metals": "In at 1.90 Å (3 O)", "Bader_charge_e": 0.06}], "atoms_within_3.5_Å_of_the_moving_H_xyz": "H 0.00 0.00 0.00; O -0.94 0.98 -0.44; In 1.68 -0.73 0.53; Ga -1.08 -0.22 -1.92; O 2.10 1.41 -0.24; Ga -2.33 0.96 0.90; O -2.07 -0.64 1.76; Ga 0.56 2.56 -1.45; O -2.49 -1.17 -1.20; O 0.19 1.25 -2.75; O 1.11 -1.04 2.64; O 0.11 -1.40 -2.81; Ga -0.68 -1.34 2.80; Ga 1.77 2.64 1.10", "imaginary_wavenumber_cm⁻¹": 1052}, "end": {"hydrogen_is": "a hydroxyl", "hydrogen": [{"nearest_O_Å": 0.972, "next_O_Å": 1.85, "between_those_O_Å": 2.8, "nearest_O's_metals": "Ga at 1.94 Å (3 O), Ga at 2.02 Å (5 O)", "Bader_charge_e": 0.6}], "trapped_electrons": {"in_a_bond_whose_level_is_mixed_with_r²SCAN's_highest_valence_state,_or_lies_under_it": "In with 3 O (and gains 0.62 e), Ga with 3 O (and gains 0.58 e)", "closest_of_those_metals": "In–Ga at 2.67 Å, against 3.41 in the perfect film"}}, "end_over_the_start_eV": {"r²SCAN": -0.19, "HSE06": -0.3, "DD-PBE0": -0.3, "HISS": -0.31, "HSE06, relaxed": -0.29}, "barrier_eV": {"r²SCAN": 1.5, "HSE06": 1.53, "DD-PBE0": 1.59, "HISS": 1.76, "HSE06, relaxed": 1.53}, "barrier's_range_across_methods": {"eV": 0.26, "percent_of_their_mean": 17}, "zero-point_change_eV": -0.06, "rates": {"100 °C": {"prefactor_THz": 440.0, "log10_of_the_rate_per_second": {"r²SCAN": -5.6, "HSE06": -6.0, "DD-PBE0": -6.8, "HISS": -9.2, "HSE06, relaxed": -6.0}, "range_in_decades": 3.6, "H's_rate_over_D's": 2.6}, "250 °C": {"prefactor_THz": 220.0, "log10_of_the_rate_per_second": {"r²SCAN": -0.1, "HSE06": -0.4, "DD-PBE0": -1.0, "HISS": -2.6, "HSE06, relaxed": -0.4}, "range_in_decades": 2.5, "H's_rate_over_D's": 1.8}, "400 °C": {"prefactor_THz": 170.0, "log10_of_the_rate_per_second": {"r²SCAN": 3.0, "HSE06": 2.8, "DD-PBE0": 2.3, "HISS": 1.0, "HSE06, relaxed": 2.8}, "range_in_decades": 2.0, "H's_rate_over_D's": 1.6}}}, {"hop": "H moves among the metals", "saddles_on_the_way": 2, "H_moves_Å": [3.58], "film's_change": {"furthest_move": "Ga by 0.79 Å", "move_over_0.5_Å": "1 Ga", "bonds_made": "1 Ga–O"}, "saddle": {"its_unstable_mode_moves_most": "H", "hydrogen": [{"nearest_O_Å": 2.248, "its_metals": "In at 1.75 Å (4 O)", "Bader_charge_e": -0.35}], "atoms_within_3.5_Å_of_the_moving_H_xyz": "H 0.00 0.00 0.00; In -1.07 -0.01 1.39; O -0.88 0.52 -2.00; Ga -0.16 2.09 -1.18; O 1.28 -1.81 -1.00; Ga 0.27 -0.90 -2.28; O -1.64 1.90 0.29; O 0.08 -1.78 1.84; Ga 0.33 -2.74 0.29; O 1.26 2.70 -0.08; O -0.06 1.28 2.76; O 2.47 0.93 1.67; Ga 1.10 2.45 1.78; Zn 1.32 -0.98 3.07", "imaginary_wavenumber_cm⁻¹": 212}, "end": {"hydrogen_is": "H on metal", "hydrogen": [{"nearest_O_Å": 2.39, "its_metals": "Ga at 1.69 Å (4 O), In at 2.06 Å (4 O)", "Bader_charge_e": -0.46}]}, "end_over_the_start_eV": {"r²SCAN": 1.65, "HSE06": 1.62, "DD-PBE0": 1.62, "HISS": 1.68, "HSE06, relaxed": 1.62}, "barrier_eV": {"r²SCAN": 1.84, "HSE06": 1.81, "DD-PBE0": 1.82, "HISS": 1.89, "HSE06, relaxed": 1.81}, "barrier's_range_across_methods": {"eV": 0.08, "percent_of_their_mean": 5}, "zero-point_change_eV": 0.0, "rates": {"100 °C": {"prefactor_THz": 4.4, "log10_of_the_rate_per_second": {"r²SCAN": -12.2, "HSE06": -11.8, "DD-PBE0": -11.9, "HISS": -12.9, "HSE06, relaxed": -11.8}, "range_in_decades": 1.1, "H's_rate_over_D's": 1.2}, "250 °C": {"prefactor_THz": 4.9, "log10_of_the_rate_per_second": {"r²SCAN": -5.0, "HSE06": -4.8, "DD-PBE0": -4.8, "HISS": -5.5, "HSE06, relaxed": -4.7}, "range_in_decades": 0.8, "H's_rate_over_D's": 1.2}, "400 °C": {"prefactor_THz": 5.1, "log10_of_the_rate_per_second": {"r²SCAN": -1.0, "HSE06": -0.8, "DD-PBE0": -0.9, "HISS": -1.5, "HSE06, relaxed": -0.8}, "range_in_decades": 0.6, "H's_rate_over_D's": 1.2}}}]}], "note_on_the_runs": "A run of rough relaxations has up to four, with the time of all and the steps of the longest.", "run_times": ["rough r²SCAN relaxations of a search, in our DFT code, 18 runs (174 atoms): 221 to 461 s each on 8 vCPUs (AMD EPYC).", "rough r²SCAN bands, with their saddles and descents, in our DFT code, 27 runs (174 atoms): 67 to 2,903 s each on 8 vCPUs (AMD EPYC, Intel Xeon).", "r²SCAN saddle search and single point, in our DFT code, 3 runs (174 atoms): 219 to 335 s each on 8 vCPUs (AMD EPYC, Intel Xeon).", "single points in HSE06, DD-PBE0, HISS, with the search for lower states, in our DFT code, 6 runs (174 atoms): 41 to 46 s each on one H100.", "HSE06 saddle search and single point, in our DFT code, 3 runs (174 atoms): 29 to 39 s each on one H100.", "r²SCAN relaxation and single point, in our DFT code, 3 runs (174 atoms): 160 to 162 s each on 8 vCPUs (AMD EPYC).", "HSE06 relaxation and single point, in our DFT code, 3 runs (174 atoms): 24 to 40 s each on one H100.", "the whole cell's rough r²SCAN force constants, by finite differences, in our DFT code, 4 runs (174 atoms): 204 to 229 s each on one H100."]}